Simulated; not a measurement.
{"series": "Single impacts of H on a rearranged form of amorphous Al₂O₃ with F, along the normal, aimed at point 1 of an evenly scattered sequence", "what_changes": "the impact's energy", "about": "These values are gathered from the members' own records, and the series may have further members that aren't given here. A pair of members is compared in the methods that have both. The methods disagree on it if two put it in opposite orders, each by more than any stated margin, and it's otherwise too close to tell if one is within that margin. Signs are counted likewise. A percentage is null where the mean size is within the margin. Agreement between methods doesn't show that they're right.", "quantities": [{"quantity": "the share of its energy that the projectile takes away, in %", "methods_and_checks": ["Each value is from one trajectory of a neutral atom into a slab at rest, by Born–Oppenheimer dynamics in VASP in the functional that is named. It hasn't been checked against measurements. The periodic cells are small, which can change what leaves and the damage. Such cells were tested against much larger ones with Ar, on a learned potential. Where either cell lost an atom off its top, both lost as many in about 70%. The counts of broken bonds differed by 28% of their mean. Bonds are judged by distance."], "members": [{"member": "5 eV", "note": "In r²SCAN: The H is reflected, and keeps 3.95 eV (79.1% of its energy). Nothing else leaves within 101 fs. No bond is left broken or new.", "r²SCAN": 79.1}, {"member": "25 eV", "note": "In r²SCAN: The H is reflected, and keeps 21.78 eV (87.1% of its energy). Nothing else leaves within 82 fs. No bond is left broken or new.", "r²SCAN": 87.1}]}, {"quantity": "the projectile's greatest depth beneath the host's highest atom, in Å", "methods_and_checks": ["Each value is from one trajectory of a neutral atom into a slab at rest, by Born–Oppenheimer dynamics in VASP in the functional that is named. It hasn't been checked against measurements."], "members": [{"member": "5 eV", "r²SCAN": 0.76}, {"member": "25 eV", "r²SCAN": 1.5}]}, {"quantity": "the greatest kinetic energy of any of the slab's atoms, in eV", "methods_and_checks": ["Each value is from one trajectory of a neutral atom into a slab at rest, by Born–Oppenheimer dynamics in VASP in the functional that is named. It hasn't been checked against measurements."], "members": [{"member": "5 eV", "r²SCAN": 0.16}, {"member": "25 eV", "r²SCAN": 1.45}]}, {"quantity": "the potential energy at the step with the greatest force on the projectile, in eV", "methods_and_checks": ["Single points in VASP on structures from one r²SCAN trajectory for each member, counted from the slab at rest and the projectile far away. All the methods share those structures, and what an impact leaves is partly chance, so their agreement doesn't make a jump between members a trend. No such energy has been checked against a measurement."], "members": [{"member": "5 eV", "r²SCAN": 2.6, "r²SCAN+rVV10": 2.52, "PBEsol": 2.04, "RPBE": 2.63}, {"member": "25 eV", "r²SCAN": 12.66, "r²SCAN+rVV10": 12.59, "PBEsol": 12.24, "RPBE": 12.76}], "agreement": {"margin": 0.2, "all methods": {"on_each_member's_sign": {"agree": 2, "disagree": 0}, "on_each_pair's_order": {"agree": 1, "disagree": 0}}, "r²SCAN+rVV10 against r²SCAN": {"on_each_member's_sign": {"agree": 2, "disagree": 0}, "on_each_pair's_order": {"agree": 1, "disagree": 0}, "mean_difference": -0.075, "mean_absolute_difference_as_percent_of_the_mean_size": 1.0, "mean_absolute_difference_in_changes_between_members_as_percent_of_their_mean_size": 0.1}, "PBEsol against r²SCAN": {"on_each_member's_sign": {"agree": 2, "disagree": 0}, "on_each_pair's_order": {"agree": 1, "disagree": 0}, "mean_difference": -0.49, "mean_absolute_difference_as_percent_of_the_mean_size": 6.4, "mean_absolute_difference_in_changes_between_members_as_percent_of_their_mean_size": 1.4}, "RPBE against r²SCAN": {"on_each_member's_sign": {"agree": 2, "disagree": 0}, "on_each_pair's_order": {"agree": 1, "disagree": 0}, "mean_difference": 0.065, "mean_absolute_difference_as_percent_of_the_mean_size": 0.9, "mean_absolute_difference_in_changes_between_members_as_percent_of_their_mean_size": 0.7}}}]}